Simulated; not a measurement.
{"series": "Pairs of B on a site of Al with a defect on a site of Al in wurtzite AlN, at the charge +1", "what_changes": "the partner", "about": "These values are gathered from the members' own records, and the series may have further members that aren't given here. A pair of members is compared in the methods that have both. The methods disagree on it if two put it in opposite orders, each by more than any stated margin, and it's otherwise too close to tell if one is within that margin. Signs are counted likewise. A percentage is null where the mean size is within the margin. Agreement between methods doesn't show that they're right.", "quantities": [{"quantity": "the relaxation volume with the Fermi level tied to the conduction band's edge, in Å³", "methods_and_checks": ["Plane-wave PAW DFT, from supercells' stresses, with each method on its own lattice. Against measurements, and as a share of their mean size, HSE06 missed the volumes of 12 dopants in Si, Ge, GaAs and diamond by 20% on average, the pressure shifts of 16 levels in Si, Ge, GaAs and InP by 19%, and the traceless dipoles of 6 defects in Si and diamond by 26%, with every clear sign right. Most of those levels' shifts are largely the band's own. No other host was checked, and so no oxide or nitride."], "members": [{"member": "B on a site of Al", "HSE06": -7.7, "DD-r²SCAN": -7.3, "r²SCAN": -7.7}, {"member": "Ca on a site of Al", "HSE06": 15.3, "DD-r²SCAN": 15.4, "r²SCAN": 15.0}, {"member": "Ge on a site of Al", "HSE06": -2.8, "DD-r²SCAN": -2.6, "r²SCAN": -2.5}, {"member": "Hf on a site of Al", "HSE06": 4.4, "DD-r²SCAN": 4.7, "r²SCAN": 4.4}, {"member": "Mg on a site of Al", "HSE06": 8.5, "DD-r²SCAN": 8.7, "r²SCAN": 7.3}, {"member": "Sc on a site of Al", "HSE06": 9.6, "DD-r²SCAN": 9.8, "r²SCAN": 9.4}, {"member": "Si on a site of Al", "HSE06": -3.6, "DD-r²SCAN": -3.3, "r²SCAN": -3.5}, {"member": "Y on a site of Al", "HSE06": 15.2, "DD-r²SCAN": 15.5, "r²SCAN": 15.1}, {"member": "Zr on a site of Al", "HSE06": 4.8, "DD-r²SCAN": 5.2, "r²SCAN": 5.1}], "agreement": {"margin": 0.7, "all methods": {"on_each_member's_sign": {"agree": 9, "disagree": 0}, "on_each_pair's_order": {"agree": 33, "disagree": 0, "too_close_to_tell": 3}}, "DD-r²SCAN against HSE06": {"on_each_member's_sign": {"agree": 9, "disagree": 0}, "on_each_pair's_order": {"agree": 33, "disagree": 0, "too_close_to_tell": 3}, "mean_difference": 0.267, "mean_absolute_difference_as_percent_of_the_mean_size": 3.3, "mean_absolute_difference_in_changes_between_members_as_percent_of_their_mean_size": 1.2}, "r²SCAN against HSE06": {"on_each_member's_sign": {"agree": 9, "disagree": 0}, "on_each_pair's_order": {"agree": 34, "disagree": 0, "too_close_to_tell": 2}, "mean_difference": -0.122, "mean_absolute_difference_as_percent_of_the_mean_size": 3.5, "mean_absolute_difference_in_changes_between_members_as_percent_of_their_mean_size": 4.8}}}]}